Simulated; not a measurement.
{"series": "Selective deposition: Mo(MeCp)(CO)₂(NO) [dicarbonyl(methylcyclopentadienyl)(nitrosyl)molybdenum] on a layer of Hacac [acetylacetone (enol)] on each surface", "what_changes": "the surface", "about": "These values are gathered from the members' own records, and the series may have further members that aren't given here. A pair of members is compared in the methods that have both. The methods disagree on it if two put it in opposite orders, each by more than any stated margin, and it's otherwise too close to tell if one is within that margin. Signs are counted likewise. A percentage is null where the mean size is within the margin. Agreement between methods doesn't show that they're right.", "quantities": [{"quantity": "the whole precursor's adsorption energy on the full layer, in eV", "methods_and_checks": ["Plane-wave PAW DFT on slabs in the DFT code. Learned potentials proposed the structures, r²SCAN+rVV10 converged them, and any other method is a single point on those. Energies have no zero-point terms. Each member has the fastest of its searched reactions, by transition-state theory at 250 °C and 10 Pa, so the sort can change along the series. A product can fall back until its by-product leaves, or until a further step uses it up, which is assumed to take a second. An H atom that splits off an arriving molecule on a metal is assumed not to return. The layer is one packing in a small periodic cell, on an ideal slab, and a missing molecule repeats in every cell. A real layer has a range of gaps, and boundaries and dirt, and can spread aside to make room. A co-reactant can also change it, as by hydrolysing a silane's remaining ligands. So these numbers don't say whether a real film grows. No barrier in a layer has been checked against a measurement. Forty cases on layers were searched again, from another seed and with twice the effort. In r²SCAN+rVV10, 76 bound states moved by 0.06 eV on average (5% of the binding), and three were lower by 0.2 to 0.9 eV. 126 reactions' tops moved by 0.15 eV (13% of their mean distance from the gas's level): 12 were lower by 0.2 to 1.3 eV, and 14 higher by 0.2 to 1.0. So the fastest rate at 250 °C moved over a hundredfold on 17 of 75 faces. Both searches share their potentials and their rules for sites, and can miss the same path. These are calculated steps on ideal slabs, and no forecast of whether or where a film grows, even where the methods agree. A rule that we built on such steps called 22 of 50 published cases of selective deposition rightly (44%), where always saying “no selectivity” gets 25."], "members": [{"member": "amorphous Al₂O₃ with 7.2 OH per nm²", "r²SCAN+rVV10": -0.64, "rev-vdW-DF2": -0.54, "optB88-vdW": -0.78, "HSE06-D3(BJ)": -0.65}, {"member": "amorphous Si₃N₄ with 4.3 NH₂ and 4.3 NH per nm²", "r²SCAN+rVV10": -0.64, "rev-vdW-DF2": -0.56, "optB88-vdW": -0.82, "HSE06-D3(BJ)": -0.65}, {"member": "bare Mo(110)", "r²SCAN+rVV10": -0.65, "rev-vdW-DF2": -0.54, "optB88-vdW": -0.77}, {"member": "bare TiN(100)", "r²SCAN+rVV10": -0.54, "rev-vdW-DF2": -0.45, "optB88-vdW": -0.67}, {"member": "bare W(110)", "r²SCAN+rVV10": -0.62, "rev-vdW-DF2": -0.5, "optB88-vdW": -0.7}], "agreement": {"margin": 0.1, "all methods": {"on_each_member's_sign": {"agree": 5, "disagree": 0}, "on_each_pair's_order": {"agree": 0, "disagree": 0, "too_close_to_tell": 10}}, "rev-vdW-DF2 against r²SCAN+rVV10": {"on_each_member's_sign": {"agree": 5, "disagree": 0}, "on_each_pair's_order": {"agree": 0, "disagree": 0, "too_close_to_tell": 10}, "mean_difference": 0.1, "mean_absolute_difference_as_percent_of_the_mean_size": 16.2, "mean_absolute_difference_in_changes_between_members_as_percent_of_their_mean_size": null}, "optB88-vdW against r²SCAN+rVV10": {"on_each_member's_sign": {"agree": 5, "disagree": 0}, "on_each_pair's_order": {"agree": 0, "disagree": 0, "too_close_to_tell": 10}, "mean_difference": -0.13, "mean_absolute_difference_as_percent_of_the_mean_size": 21.0, "mean_absolute_difference_in_changes_between_members_as_percent_of_their_mean_size": null}, "HSE06-D3(BJ) against r²SCAN+rVV10": {"on_each_member's_sign": {"agree": 2, "disagree": 0}, "on_each_pair's_order": {"agree": 0, "disagree": 0, "too_close_to_tell": 1}, "mean_difference": -0.01, "mean_absolute_difference_as_percent_of_the_mean_size": 1.6, "mean_absolute_difference_in_changes_between_members_as_percent_of_their_mean_size": null}}}, {"quantity": "the energy of the fastest reaction's top on the full layer, from the reactants, in eV", "methods_and_checks": ["Plane-wave PAW DFT on slabs in the DFT code. Learned potentials proposed the structures, r²SCAN+rVV10 converged them, and any other method is a single point on those. Energies have no zero-point terms. Each member has the fastest of its searched reactions, by transition-state theory at 250 °C and 10 Pa, so the sort can change along the series. A product can fall back until its by-product leaves, or until a further step uses it up, which is assumed to take a second. An H atom that splits off an arriving molecule on a metal is assumed not to return. The layer is one packing in a small periodic cell, on an ideal slab, and a missing molecule repeats in every cell. A real layer has a range of gaps, and boundaries and dirt, and can spread aside to make room. A co-reactant can also change it, as by hydrolysing a silane's remaining ligands. So these numbers don't say whether a real film grows. No barrier in a layer has been checked against a measurement. Forty cases on layers were searched again, from another seed and with twice the effort. In r²SCAN+rVV10, 76 bound states moved by 0.06 eV on average (5% of the binding), and three were lower by 0.2 to 0.9 eV. 126 reactions' tops moved by 0.15 eV (13% of their mean distance from the gas's level): 12 were lower by 0.2 to 1.3 eV, and 14 higher by 0.2 to 1.0. So the fastest rate at 250 °C moved over a hundredfold on 17 of 75 faces. Both searches share their potentials and their rules for sites, and can miss the same path. These are calculated steps on ideal slabs, and no forecast of whether or where a film grows, even where the methods agree. A rule that we built on such steps called 22 of 50 published cases of selective deposition rightly (44%), where always saying “no selectivity” gets 25."], "members": [{"member": "amorphous Al₂O₃ with 7.2 OH per nm²", "note": "[C₅H₇O₂]* + Mo(MeCp)(CO)₂(NO) → [C₅H₇O₂]Mo(MeCp)(CO)(NO)* + CO, where the inhibitor's group is in square brackets.", "r²SCAN+rVV10": 1.07, "rev-vdW-DF2": 1.12, "optB88-vdW": 0.75, "HSE06-D3(BJ)": 1.22}, {"member": "amorphous Si₃N₄ with 4.3 NH₂ and 4.3 NH per nm²", "note": "[C₅H₇O₂]* + Mo(MeCp)(CO)₂(NO) → [C₅H₇O₂]Mo(MeCp)(CO)(NO)* + CO, where the inhibitor's group is in square brackets. Its top is a constrained structure, and no saddle.", "r²SCAN+rVV10": 1.04, "rev-vdW-DF2": 1.07, "optB88-vdW": 0.81, "HSE06-D3(BJ)": 1.17}, {"member": "bare Mo(110)", "note": "Mo(MeCp)(CO)₂(NO) → O* + C₈H₇MoNO₂*. Somewhere on its path inhibitors have moved across the face, with no barrier calculated for that.", "r²SCAN+rVV10": 1.47, "rev-vdW-DF2": 1.95, "optB88-vdW": 1.71}, {"member": "bare TiN(100)", "note": "Mo(MeCp)(CO)₂(NO) → O* + C₈H₇MoNO₂*. Its product has no bond to the surface, and may desorb.", "r²SCAN+rVV10": 1.27, "rev-vdW-DF2": 1.69, "optB88-vdW": 1.19}, {"member": "bare W(110)", "note": "Mo(MeCp)(CO)₂(NO) → O* + C₈H₇MoNO₂*. Its top is a constrained structure, and no saddle.", "r²SCAN+rVV10": 0.23, "rev-vdW-DF2": 0.48, "optB88-vdW": 0.3}], "agreement": {"margin": 0.1, "all methods": {"on_each_member's_sign": {"agree": 5, "disagree": 0}, "on_each_pair's_order": {"agree": 9, "disagree": 0, "too_close_to_tell": 1}}, "rev-vdW-DF2 against r²SCAN+rVV10": {"on_each_member's_sign": {"agree": 5, "disagree": 0}, "on_each_pair's_order": {"agree": 9, "disagree": 0, "too_close_to_tell": 1}, "mean_difference": 0.246, "mean_absolute_difference_as_percent_of_the_mean_size": 24.2, "mean_absolute_difference_in_changes_between_members_as_percent_of_their_mean_size": 46.9}, "optB88-vdW against r²SCAN+rVV10": {"on_each_member's_sign": {"agree": 5, "disagree": 0}, "on_each_pair's_order": {"agree": 9, "disagree": 0, "too_close_to_tell": 1}, "mean_difference": -0.064, "mean_absolute_difference_as_percent_of_the_mean_size": 18.5, "mean_absolute_difference_in_changes_between_members_as_percent_of_their_mean_size": 52.4}, "HSE06-D3(BJ) against r²SCAN+rVV10": {"on_each_member's_sign": {"agree": 2, "disagree": 0}, "on_each_pair's_order": {"agree": 0, "disagree": 0, "too_close_to_tell": 1}, "mean_difference": 0.14, "mean_absolute_difference_as_percent_of_the_mean_size": 13.3, "mean_absolute_difference_in_changes_between_members_as_percent_of_their_mean_size": null}}}, {"quantity": "the whole precursor's adsorption energy on the layer with one molecule missing, in eV", "methods_and_checks": ["Plane-wave PAW DFT on slabs in the DFT code. Learned potentials proposed the structures, r²SCAN+rVV10 converged them, and any other method is a single point on those. Energies have no zero-point terms. Each member has the fastest of its searched reactions, by transition-state theory at 250 °C and 10 Pa, so the sort can change along the series. A product can fall back until its by-product leaves, or until a further step uses it up, which is assumed to take a second. An H atom that splits off an arriving molecule on a metal is assumed not to return. The layer is one packing in a small periodic cell, on an ideal slab, and a missing molecule repeats in every cell. A real layer has a range of gaps, and boundaries and dirt, and can spread aside to make room. A co-reactant can also change it, as by hydrolysing a silane's remaining ligands. So these numbers don't say whether a real film grows. No barrier in a layer has been checked against a measurement. Forty cases on layers were searched again, from another seed and with twice the effort. In r²SCAN+rVV10, 76 bound states moved by 0.06 eV on average (5% of the binding), and three were lower by 0.2 to 0.9 eV. 126 reactions' tops moved by 0.15 eV (13% of their mean distance from the gas's level): 12 were lower by 0.2 to 1.3 eV, and 14 higher by 0.2 to 1.0. So the fastest rate at 250 °C moved over a hundredfold on 17 of 75 faces. Both searches share their potentials and their rules for sites, and can miss the same path. These are calculated steps on ideal slabs, and no forecast of whether or where a film grows, even where the methods agree. A rule that we built on such steps called 22 of 50 published cases of selective deposition rightly (44%), where always saying “no selectivity” gets 25."], "members": [{"member": "amorphous Al₂O₃ with 7.2 OH per nm²", "r²SCAN+rVV10": -0.67, "rev-vdW-DF2": -0.58, "optB88-vdW": -0.86, "HSE06-D3(BJ)": -0.67, "ωB97M-V": -0.74}, {"member": "amorphous Si₃N₄ with 4.3 NH₂ and 4.3 NH per nm²", "r²SCAN+rVV10": -0.82, "rev-vdW-DF2": -0.73, "optB88-vdW": -1.03, "HSE06-D3(BJ)": -0.84, "ωB97M-V": -0.94}, {"member": "bare Mo(110)", "r²SCAN+rVV10": -0.93, "rev-vdW-DF2": -0.69, "optB88-vdW": -0.96}, {"member": "bare TiN(100)", "note": "It binds more strongly beyond a barrier to its entry.", "r²SCAN+rVV10": -0.59, "rev-vdW-DF2": -0.45, "optB88-vdW": -0.71}, {"member": "bare W(110)", "r²SCAN+rVV10": -6.54, "rev-vdW-DF2": -5.83, "optB88-vdW": -5.69}], "agreement": {"margin": 0.1, "all methods": {"on_each_member's_sign": {"agree": 5, "disagree": 0}, "on_each_pair's_order": {"agree": 7, "disagree": 0, "too_close_to_tell": 3}}, "rev-vdW-DF2 against r²SCAN+rVV10": {"on_each_member's_sign": {"agree": 5, "disagree": 0}, "on_each_pair's_order": {"agree": 8, "disagree": 0, "too_close_to_tell": 2}, "mean_difference": 0.254, "mean_absolute_difference_as_percent_of_the_mean_size": 13.3, "mean_absolute_difference_in_changes_between_members_as_percent_of_their_mean_size": 11.4}, "optB88-vdW against r²SCAN+rVV10": {"on_each_member's_sign": {"agree": 5, "disagree": 0}, "on_each_pair's_order": {"agree": 7, "disagree": 0, "too_close_to_tell": 3}, "mean_difference": 0.06, "mean_absolute_difference_as_percent_of_the_mean_size": 14.7, "mean_absolute_difference_in_changes_between_members_as_percent_of_their_mean_size": 18.7}, "HSE06-D3(BJ) against r²SCAN+rVV10": {"on_each_member's_sign": {"agree": 2, "disagree": 0}, "on_each_pair's_order": {"agree": 1, "disagree": 0}, "mean_difference": -0.01, "mean_absolute_difference_as_percent_of_the_mean_size": 1.3, "mean_absolute_difference_in_changes_between_members_as_percent_of_their_mean_size": 13.3}, "ωB97M-V against r²SCAN+rVV10": {"on_each_member's_sign": {"agree": 2, "disagree": 0}, "on_each_pair's_order": {"agree": 1, "disagree": 0}, "mean_difference": -0.095, "mean_absolute_difference_as_percent_of_the_mean_size": 12.8, "mean_absolute_difference_in_changes_between_members_as_percent_of_their_mean_size": 33.3}}}, {"quantity": "the energy of the fastest reaction's top on the layer with one molecule missing, from the reactants, in eV", "methods_and_checks": ["Plane-wave PAW DFT on slabs in the DFT code. Learned potentials proposed the structures, r²SCAN+rVV10 converged them, and any other method is a single point on those. Energies have no zero-point terms. Each member has the fastest of its searched reactions, by transition-state theory at 250 °C and 10 Pa, so the sort can change along the series. A product can fall back until its by-product leaves, or until a further step uses it up, which is assumed to take a second. An H atom that splits off an arriving molecule on a metal is assumed not to return. The layer is one packing in a small periodic cell, on an ideal slab, and a missing molecule repeats in every cell. A real layer has a range of gaps, and boundaries and dirt, and can spread aside to make room. A co-reactant can also change it, as by hydrolysing a silane's remaining ligands. So these numbers don't say whether a real film grows. No barrier in a layer has been checked against a measurement. Forty cases on layers were searched again, from another seed and with twice the effort. In r²SCAN+rVV10, 76 bound states moved by 0.06 eV on average (5% of the binding), and three were lower by 0.2 to 0.9 eV. 126 reactions' tops moved by 0.15 eV (13% of their mean distance from the gas's level): 12 were lower by 0.2 to 1.3 eV, and 14 higher by 0.2 to 1.0. So the fastest rate at 250 °C moved over a hundredfold on 17 of 75 faces. Both searches share their potentials and their rules for sites, and can miss the same path. These are calculated steps on ideal slabs, and no forecast of whether or where a film grows, even where the methods agree. A rule that we built on such steps called 22 of 50 published cases of selective deposition rightly (44%), where always saying “no selectivity” gets 25."], "members": [{"member": "amorphous Al₂O₃ with 7.2 OH per nm²", "note": "O–H* + Mo(MeCp)(CO)₂(NO) → O–Mo(CO)₂(NO)* + MeCpH. Somewhere on its path other bonds changed too, or an inhibitor was pushed up.", "r²SCAN+rVV10": 1.15, "rev-vdW-DF2": 1.45, "optB88-vdW": 0.96, "HSE06-D3(BJ)": 1.41, "ωB97M-V": 1.35}, {"member": "amorphous Si₃N₄ with 4.3 NH₂ and 4.3 NH per nm²", "note": "[C₅H₇O₂]* + Mo(MeCp)(CO)₂(NO) → [C₅H₇O₂]Mo(MeCp)(CO)(NO)* + CO, where the inhibitor's group is in square brackets.", "r²SCAN+rVV10": 0.86, "rev-vdW-DF2": 0.95, "optB88-vdW": 0.68, "HSE06-D3(BJ)": 1.11, "ωB97M-V": 1.06}, {"member": "bare Mo(110)", "note": "Mo(MeCp)(CO)₂(NO) → its products* (N–O parted). It's taken to have no barrier, which DFT didn't test."}, {"member": "bare TiN(100)", "note": "Mo(MeCp)(CO)₂(NO) → O* + C₈H₇MoNO₂*. Its top is a constrained structure, and no saddle.", "r²SCAN+rVV10": -0.12, "rev-vdW-DF2": 0.3, "optB88-vdW": 0.0}, {"member": "bare W(110)", "note": "Mo(MeCp)(CO)₂(NO) → its products* (N–O parted). It's taken to have no barrier, which DFT didn't test."}], "agreement": {"margin": 0.1, "all methods": {"on_each_member's_sign": {"agree": 2, "disagree": 1}, "on_each_pair's_order": {"agree": 3, "disagree": 0}}, "rev-vdW-DF2 against r²SCAN+rVV10": {"on_each_member's_sign": {"agree": 2, "disagree": 1}, "on_each_pair's_order": {"agree": 3, "disagree": 0}, "mean_difference": 0.27, "mean_absolute_difference_as_percent_of_the_mean_size": 38.0, "mean_absolute_difference_in_changes_between_members_as_percent_of_their_mean_size": 26.0}, "optB88-vdW against r²SCAN+rVV10": {"on_each_member's_sign": {"agree": 2, "disagree": 0, "too_close_to_tell": 1}, "on_each_pair's_order": {"agree": 3, "disagree": 0}, "mean_difference": -0.0833, "mean_absolute_difference_as_percent_of_the_mean_size": 23.0, "mean_absolute_difference_in_changes_between_members_as_percent_of_their_mean_size": 24.4}, "HSE06-D3(BJ) against r²SCAN+rVV10": {"on_each_member's_sign": {"agree": 2, "disagree": 0}, "on_each_pair's_order": {"agree": 1, "disagree": 0}, "mean_difference": 0.255, "mean_absolute_difference_as_percent_of_the_mean_size": 25.4, "mean_absolute_difference_in_changes_between_members_as_percent_of_their_mean_size": 3.4}, "ωB97M-V against r²SCAN+rVV10": {"on_each_member's_sign": {"agree": 2, "disagree": 0}, "on_each_pair's_order": {"agree": 1, "disagree": 0}, "mean_difference": 0.2, "mean_absolute_difference_as_percent_of_the_mean_size": 19.9, "mean_absolute_difference_in_changes_between_members_as_percent_of_their_mean_size": 0.0}}}]}